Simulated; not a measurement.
{"reaction": "MoO2F2 + Si2Cl6 → MoO2(SiCl3)F + SiCl3F", "what": "Silylation in the gas: F on Mo changes places with SiCl3 on the Si of Si2Cl6.", "about": "One reaction of two uncharged molecules in the gas. The first is a precursor for atomic layer or chemical vapour deposition, a fragment of one or the product of its earlier exchanges, and the other a co-reactant, etchant, by-product or radical that it may meet. Such reactions run where doses overlap, and are only analogues of those on a surface. The reaction was listed by rule, so the same pair may react faster in another way, and its molecules may never have been made. Each is taken as a monomer, though some, such as BH3 and many of Al's, dimerise. Formulas show which atoms are joined, and no multiple bonds.", "method": {"program": "PySCF 2.15.1, in Gaussian basis sets with density fitting. Elements beyond Kr have scalar-relativistic core potentials, and lighter ones no relativity.", "search": "The learned potential OrbMol-v2 searched each molecule's shapes, conformers and spins. It sought the path from random guesses with the bonds half made, and by drawing the free molecules together, and followed each saddle down on both sides. Isomers of one complex are taken to interconvert freely.", "structures": "The lowest few forms of each molecule and the lowest path's saddles were relaxed in ωB97X-D3(BJ), in def2-TZVP with def2-SVP on C and H. So were that path's intermediates, and the reactants' complex and the deepest one where the potential binds them by over 34 kJ/mol, in one whole spin. That functional also gave the harmonic vibrations (by finite differences), the dipoles, the Mayer bond orders and the Hirshfeld charges, whose free atoms are spherical, spin-restricted Hartree–Fock ones.", "energies": "Single points on those structures in def2-TZVPD, with no counterpoise correction. ωB97M-V is the main method, and each molecule has the spin that is lowest in it. Open shells are unrestricted, and so is a singlet saddle, pair's complex or molecule with a partly filled d shell, where ωB97X-D3(BJ) finds that lower. Those states were tested for stability only in that functional, from which the others start. The d⁰ molecules of Cr, Ru and Os were tested too, unless a doubt says otherwise, but are taken as open shells only where all four functionals prefer that by 8 kJ/mol or more, since exact exchange favours it. Other singlet molecules are restricted and untested. r²SCAN has no exact exchange, and usually puts barriers too low. Spin–orbit coupling is left out, but for the levels of free O, OH and halogen atoms, which are from separate first-order PBE0 runs in our DFT code.", "CCSD(T)": "On restricted Hartree–Fock orbitals with a frozen core, in def2-TZVPP, plus MP2's change on going to def2-QZVPP. It isn't extrapolated to a complete basis. Transition metals' outer s and p shells, and the d shells of Ga to Br and In to I, are correlated in these valence bases with no counterpoise correction, which overbinds their saddles and complexes (by up to 26 kJ/mol, or 39%, in a few tests in MP2).", "thermal_terms": "Ideal gases at 1 bar, of rigid rotors with unscaled harmonic vibrations, each in one conformer. The entropy of modes under about 100 cm⁻¹ is damped by Grimme's formula. All the methods share these terms.", "rates": "Transition-state theory from the free reactants over each saddle, with Eckart's tunnelling. That is in series with their meeting, as hard spheres 5 Å across, and with the products' parting, by detailed balance with such a meeting (or for a single product, with its falling apart at kT/h). They're forward rates, in the limit of high pressure, with any complex in a steady state. An error of 10 kJ/mol changes one eightfold at 300 °C. The shared entropies' error can be tenfold too, and isn't in the spread."}, "known_errors": ["Against measurements on small molecules, ωB97M-V missed three of our five marks. Its reaction enthalpies are off by 7 kJ/mol on average (8%) in 27 cases with no transition metal, which passed, and by 20 (24%) in 14 with one, which missed. Its 16 rates of abstraction are off threefold on average, which passed. Its 12 other rates are off twentyfold, and their changes between like cases by 106%, which missed. The worst are its only two of transition metals: Ti(NMe2)4 with NH3 is ten million times too slow, for no known reason, and Fe(CO)4 with H2, which changes spin, 20,000 times too fast. Its 20 activation energies are off by 7 kJ/mol (42%), which missed. In that order CCSD(T), which lacks that Ti case, is off by 6%, 16%, elevenfold, eightfold and 21%. Four more cases have no calculated rate. Nearly all the rates are of silanes and germanes, and none is of Mo, W, Ru, Rh or Ir, nor of an exchange between centres, a silylation, an addition to an oxo or a transfer of O.", "In 47 random cases with a rate, most of them small, a separate search from other random starts gave one over ten times higher in 1 (2%), by 300,000 times, and over ten times lower in 2.", "DFT refines only the potential's lowest saddle for a stage, unless that fails. "], "molecules": {"MoO2F2": {"spin": "singlet", "reacting_bonds": ["Mo–F 1.84 Å, order 0.82"], "charges_e": ["Mo +1.10"], "dipole_D": 0.82, "symmetry_number": 2}, "Si2Cl6": {"spin": "singlet", "reacting_bonds": ["Si–Si 2.31 Å, order 0.90"], "charges_e": ["Si +0.24"], "dipole_D": 0.0, "symmetry_number": 6}, "MoO2(SiCl3)F": {"spin": "singlet", "reacting_bonds": ["Mo–Si 2.54 Å, order 0.90"], "charges_e": ["Mo +0.87"], "dipole_D": 0.89, "symmetry_number": 1}, "SiCl3F": {"spin": "singlet", "reacting_bonds": ["Si–F 1.58 Å, order 1.18"], "charges_e": ["Si +0.42"], "dipole_D": 0.54, "symmetry_number": 3}}, "reaction_enthalpy_at_298_K_kJ_mol": {"ωB97M-V": -30.6, "PW6B95-D3(BJ)": -26.2, "PBE0-D3(BJ)": -17.7, "r²SCAN-D4": -13.7, "CCSD(T)": -37.3, "range": "23.6 kJ/mol, 94% of their mean size", "signs": "agree"}, "of_which_zero_point_kJ_mol": 0.3, "reaction_entropy_at_298_K_J_mol_K": 18.0, "ωB97M-V_reaction_free_energy_at_1_bar_kJ_mol": {"100 °C": -37.3, "200 °C": -39.1, "300 °C": -40.9, "400 °C": -42.7}, "paths": [{"whole_spin": "singlet", "tries": 240, "path": "The lowest found. A lower one may exist.", "stages": [{"saddle_between": "the reactants' complex and the products' complex, by descents in DFT", "imaginary_mode_cm-1": "90i", "enthalpy_over_the_free_reactants_at_298_K_kJ_mol": {"ωB97M-V": 187.5, "PW6B95-D3(BJ)": 167.5, "PBE0-D3(BJ)": 187.6, "r²SCAN-D4": 186.8, "range": "20.1 kJ/mol, 11% of their mean size", "signs": "agree"}, "of_which_zero_point_kJ_mol": 2.8, "entropy_at_298_K_J_mol_K": -191.2, "parting": ["Mo–F 2.28 Å, order 0.21", "Si–Si 2.69 Å, order 0.46"], "forming": ["Mo–Si 2.90 Å, order 0.42", "Si–F 1.75 Å, order 0.77"], "other_bonds_between_the_two": ["Mo–Si 2.77 Å, order 0.30", "Mo–Cl 2.79 Å, order 0.31"], "charge_on_the_first_reactants_atoms_e": -0.08, "structure_Å": "Mo 0.00 0.00 0.00; F -1.18 1.13 0.86; F -1.73 -0.48 -1.41; O 1.51 0.68 -0.01; O 0.15 -1.32 0.99; Cl 2.45 -2.43 -1.10; Si 0.51 -2.35 -1.62; Cl -0.66 -3.62 -0.55; Cl 0.30 -3.12 -3.50; Si -0.60 -0.14 -2.70; Cl -1.93 -0.52 -4.17; Cl -0.54 1.83 -2.04; Cl 1.20 -0.05 -3.75"}]}], "rates": {"°C": [100, 200, 300, 400], "log10_rate_constant_cm3_per_molecule_and_s": {"ωB97M-V": [-42.7, -37.0, -33.2, -30.5], "PW6B95-D3(BJ)": [-39.9, -34.7, -31.4, -29.0], "PBE0-D3(BJ)": [-42.7, -37.0, -33.2, -30.5], "r²SCAN-D4": [-42.6, -36.9, -33.1, -30.5], "range": [2.8, 2.3, 1.8, 1.5]}, "ωB97M-V_log10_chance_per_collision": [-33.0, -27.3, -23.6, -21.0], "ωB97M-V_limited_at_300_°C_by": "a saddle", "ωB97M-V_tunnelling_factor_at_the_highest_saddle": [1.0, 1.0, 1.0, 1.0]}, "doubts": ["Some of these results are doubtful; see the notes after them."], "notes_on_the_results": {"doubts": ["In ωB97X-D3(BJ) MoO2(SiCl3)F has a singlet form at least 32 kJ/mol lower, in which a new Si–O bond has formed, so it may not last."]}, "run_times": ["search over shapes, conformers and spins, with the learned potential OrbMol-v2, 4 runs (5 to 8 atoms): 14 to 26 s each on 4 vCPUs (AMD EPYC).", "ωB97X-D3(BJ) relaxations and vibrations, and single points in four functionals, in PySCF, 4 runs (5 to 8 atoms): 98 to 994 s each on 8 vCPUs (AMD EPYC).", "search for a reaction's path, with the learned potential OrbMol-v2, 2 runs (13 atoms): 414 to 582 s each on 16 vCPUs (AMD EPYC).", "ωB97X-D3(BJ) saddle search and vibrations, and single points in four functionals, in PySCF (13 atoms): 7,032 s on 32 vCPUs (AMD EPYC).", "CCSD(T) in a triple-zeta basis, and MP2 in that and a quadruple-zeta one, in PySCF, 2 runs (5 atoms): 209 to 212 s each on 8 vCPUs (AMD EPYC).", "CCSD(T) in a triple-zeta basis, and MP2 in that and a quadruple-zeta one, in PySCF, 2 runs (8 atoms): 1,452 to 2,237 s each on 16 vCPUs (AMD EPYC)."]}